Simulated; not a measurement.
{"subject": "Diffusion of Bi along the coincidence interface of Cu(111) with Si-terminated 3C-SiC(111)", "series": ["Solutes and the host's own atoms diffusing along the coincidence interface of Cu(111) with Si-terminated 3C-SiC(111), in which the moving element changes", "Diffusion of Bi along interfaces of Cu (fcc), in which the liner or cap changes"], "method": "Plane-wave PAW r²SCAN, at a cutoff of 450 eV, with no spin–orbit coupling, zero-point energy, tunnelling or entropy. The periodic cell has 163 sites and one defect, 9.1 Å from its images. Its size is fixed, as are the atoms at its second interface, 14.4 Å away through the Cu and 10.3 Å on the other side. The perfect crystal's cell has 108 sites, and meshes that are about as dense. A learned potential proposed the defect's forms and the hops between them, some of several atoms at once, from 4.5 Å into the Cu, where heights are negative, to 1.0 Å beyond the interface. The guest wasn't tried on the sites of the SiC or inside that, where it may lie lower. An optimiser of ours then relaxed on r²SCAN's forces the forms that might be lowest, and the forms and saddles of the lowest routes, aiming at 0.03 eV/Å, on 6 k-points and with a Gaussian smearing of 0.25 eV. Those runs had no spin. It passed by those of the host's hops that the potential, corrected by the case's DFT results, put about 0.3 eV or more under their route's top. Hops in which atoms pass from site to site in a ring round the cell were left out. Each relaxed hop was traced from end to end, in steps that move no atom by more than about 1 Å, so a short one may have no points but its ends and its top. No frequencies were calculated. Each energy is a single point on 34 k-points, with a search for lower electronic states, extrapolated from a smearing of 0.15 eV. There the program solves a few k-points and interpolates to the rest, and the search's trials take a coarser mesh. The other methods are such single points on r²SCAN's deciding structures, on 34 k-points, scaled to their own volume of Cu: PBEsol (390 eV, lengths × 0.9964) and RPBE (390 eV, lengths × 1.0269). Lengths, charges and moments are r²SCAN's. A route is a chain of hops that carries Bi on without end, at least partly along the named direction, and its migration barrier is its highest point over that defect's lowest form. A guest and its vacancy or extra atom travel together, within about half the cell's width, so routes on which they part are left out. Each activation energy counts from the lowest state in its own cell, so where the interface binds the mover it can have a higher one than the crystal and still carry more. An activation energy adds the cost of forming that defect from the lowest state of Bi in the same cell, with the host's atoms taken from or given to the perfect crystal.", "known_errors": "In random cases without a gap, a second search, twice as hard and on another potential, changed the easiest direction's value by 0.03 eV on average (2% of the mean value), and by over 0.1 eV in 4 of 32, and the other direction's by 0.02 eV on average (1% of the mean value), and by over 0.1 eV in 3 of 32. In tests, mostly of metals' grain boundaries, a new search in a cell of about twice the area changed the easiest direction's value by 0.15 eV on average (8% of the mean value), and by over 0.1 eV in 7 of 12, and the other direction's by 0.13 eV on average (6% of the mean value), and by over 0.1 eV in 3 of 11. One ordered boundary or interface at 0 K isn't a real one, which is more disordered and has many routes.", "lab_check": "This sort missed its lab check, of activation energies along wires' interfaces. Differences between liners or caps were off by 0.39 eV, or 128% of their measured size. Real liners and caps are often amorphous, and ours are crystals.", "clean_interface": {"method": "r²SCAN", "surface_cells_of_wire_and_partner": [13, 9], "angle_between_their_shortest_lattice_vectors_deg": 13.9, "wire_strain_percent": 0, "partner_principal_strains_percent": [-1.4, -1.4], "wire_thickness_A": 14.4, "partner_thickness_A": 10.3, "wire_atoms_in_a_full_layer": 13, "wire_atoms_added_at_the_interface": 0, "wires_outer_layers": [{"atoms": 13, "spacing_from_the_partners_first_layer_A": 2.2}], "pairs_across_the_interface": {"Cu-C": {"shortest_A": 2.81}, "Cu-Si": {"shortest_A": 2.33, "within_2.92_A": {"pairs_per_nm2": 26.4, "mean_A": 2.55}}}, "work_of_separation_J_m2": 3.3, "work_of_parting_one_layer_within_the_wire_J_m2": 2.95, "found_by": "learned potentials' searches over translations and the number of the wire's atoms, with the lowest forms relaxed in r²SCAN. The orientation and termination were chosen, and the interface was kept sharp."}, "in_the_perfect_crystal": [{"defect": "Bi on a site", "searched": {"PET-MAD": {"starts": 5, "forms": 1}, "r²SCAN": {"forms": 1}}, "forms": [{"form": "A", "Bi": {"neighbours_A": {"Cu": [2.66, 2.66, 2.66, 2.67, 2.67, 2.67, 2.67, 2.67, 2.67, 2.67, 2.67, 2.67]}, "next_atom_beyond_those_A": 3.59, "Voronoi_volume_A3": 13.4, "from_the_nearest_Cu_site_A": 0.0, "Bader_charge_e": 0.14}, "over_the_lowest_form_eV": {"r²SCAN": 0.0}}], "lowest_form_over_the_lowest_state_of_Bi_here_eV": {"r²SCAN": 0.0, "PBEsol": 0.0, "RPBE": 0.0}}, {"defect": "Bi in place of Cu, with one Cu vacancy", "searched": {"PET-MAD": {"starts": 20, "forms": 5, "paths": 9}, "r²SCAN": {"forms": 2, "paths": 2, "further_tops_looked_at": 1}}, "forms": [{"form": "A", "Bi": {"neighbours_A": {"Cu": [2.59, 2.59, 2.59, 2.59, 2.67, 2.67, 2.77, 2.77, 2.78, 2.78, 2.85]}, "next_atom_beyond_those_A": 3.34, "Voronoi_volume_A3": 15.1, "from_the_nearest_Cu_site_A": 0.32, "Bader_charge_e": 0.17}, "emptiest_Cu_site_before_it_was_emptied": {"neighbours_A": {"Cu": [2.53, 2.53, 2.53, 2.53, 2.53, 2.53, 2.53, 2.53, 2.53, 2.53, 2.53, 2.53]}, "next_atom_beyond_those_A": 3.58, "Voronoi_volume_A3": 11.4}, "nearest_atom_to_that_site_now_A": 2.21, "Bi_to_that_A": 2.21, "over_the_lowest_form_eV": {"r²SCAN": 0.0}}, {"form": "B", "Bi": {"neighbours_A": {"Cu": [2.65, 2.66, 2.66, 2.66, 2.66, 2.67, 2.67, 2.68, 2.68, 2.68, 2.68, 2.68]}, "next_atom_beyond_those_A": 3.57, "Voronoi_volume_A3": 13.4, "from_the_nearest_Cu_site_A": 0.03, "Bader_charge_e": 0.15}, "emptiest_Cu_site_before_it_was_emptied": {"neighbours_A": {"Cu": [2.53, 2.53, 2.53, 2.53, 2.53, 2.53, 2.53, 2.53, 2.53, 2.53, 2.53, 2.53]}, "next_atom_beyond_those_A": 3.58, "Voronoi_volume_A3": 11.4}, "nearest_atom_to_that_site_now_A": 2.39, "Bi_to_that_A": 4.35, "over_the_lowest_form_eV": {"r²SCAN": 0.59}}], "lowest_form_over_the_lowest_state_of_Bi_here_eV": {"r²SCAN": 0.55, "PBEsol": 0.64, "RPBE": 0.49}, "main_hops": [{"hop": 1, "between_forms": ["A", "A"], "atoms_that_move_A": [["Bi", 1.89]], "Bi_at_the_top": {"neighbours_A": {"Cu": [2.51, 2.51, 2.51, 2.51, 2.84, 2.84, 2.84, 2.85]}, "next_atom_beyond_those_A": 3.33, "Voronoi_volume_A3": 16.3, "Bader_charge_e": 0.26}, "top_over_its_two_ends_eV": {"r²SCAN": [0.31, 0.31]}, "top_over_the_lowest_form_eV": {"r²SCAN": 0.31}}, {"hop": 2, "between_forms": ["A", "B"], "atoms_that_move_A": [["Cu", 2.38]], "Cu_at_the_top": {"neighbours_A": {"Cu": [2.33, 2.34, 2.35, 2.37]}, "next_atom_beyond_those_A": 2.69, "Voronoi_volume_A3": 14.6, "Bader_charge_e": 0.06}, "top_over_its_two_ends_eV": {"r²SCAN": [0.91, 0.33]}, "top_over_the_lowest_form_eV": {"r²SCAN": 0.91}}], "lowest_route_in_any_direction": {"hops_in_a_repeat": 7, "repeat_A": 2.53, "highest_hop": 2, "migration_barrier_eV": {"r²SCAN": 0.91, "PBEsol": 0.92, "RPBE": 0.78}}}, {"defect": "Bi as an interstitial, or on a site beside an interstitial Cu atom", "not_calculated": "The learned potential put this defect's forms, and any routes that it found, over 1 eV above another's."}], "at_the_interface": [{"defect": "Bi on a site", "searched": {"PET-MAD": {"starts": 26, "forms": 10}, "r²SCAN": {"forms": 2}}, "forms": [{"form": "A", "Bi": {"height_A": -1.16, "neighbours_A": {"Si": [2.58], "Cu": [2.65, 2.65, 2.65, 2.66, 2.66, 2.67, 2.68, 2.68, 2.68]}, "next_atom_beyond_those_A": 3.46, "Voronoi_volume_A3": 14.6, "from_the_nearest_Cu_site_A": 0.07, "Bader_charge_e": -0.1}, "over_the_lowest_form_eV": {"r²SCAN": 0.0}}], "lowest_form_over_the_lowest_state_of_Bi_here_eV": {"r²SCAN": 0.0, "PBEsol": 0.0, "RPBE": 0.0}}, {"defect": "Bi in place of Cu, with one Cu vacancy", "searched": {"PET-MAD": {"starts": 240, "forms": 210, "paths": 654}, "r²SCAN": {"forms": 30, "paths": 24, "further_tops_looked_at": 20}}, "forms": [{"form": "A", "Bi": {"height_A": -1.2, "neighbours_A": {"Cu": [2.55, 2.59, 2.62, 2.65, 2.75, 2.78, 2.81, 2.86], "Si": [2.61]}, "next_atom_beyond_those_A": 3.23, "Voronoi_volume_A3": 16.7, "from_the_nearest_Cu_site_A": 0.37, "Bader_charge_e": -0.01}, "emptiest_Cu_site_before_it_was_emptied": {"height_A": -1.0, "neighbours_A": {"Cu": [2.47, 2.52, 2.52, 2.54, 2.56, 2.58, 2.6, 2.62, 2.62], "Si": [2.57, 2.69, 3.07], "C": [2.81]}, "next_atom_beyond_those_A": 3.63, "Voronoi_volume_A3": 12.4}, "nearest_atom_to_that_site_now_A": 2.11, "Bi_to_that_A": 2.11, "over_the_lowest_form_eV": {"r²SCAN": 0.0}}, {"form": "B", "Bi": {"height_A": -1.21, "neighbours_A": {"Cu": [2.53, 2.6, 2.63, 2.64, 2.78, 2.79, 2.81, 2.87], "Si": [2.61]}, "next_atom_beyond_those_A": 3.18, "Voronoi_volume_A3": 16.8, "from_the_nearest_Cu_site_A": 0.46, "Bader_charge_e": -0.02}, "emptiest_Cu_site_before_it_was_emptied": {"height_A": -1.07, "neighbours_A": {"Cu": [2.47, 2.51, 2.51, 2.54, 2.55, 2.56, 2.57, 2.57, 2.58], "Si": [2.6, 2.74]}, "next_atom_beyond_those_A": 3.11, "Voronoi_volume_A3": 12.4}, "nearest_atom_to_that_site_now_A": 2.03, "Bi_to_that_A": 2.03, "over_the_lowest_form_eV": {"r²SCAN": 0.04}}, {"form": "C", "Bi": {"height_A": -1.19, "neighbours_A": {"Cu": [2.57, 2.62, 2.63, 2.64, 2.71, 2.72, 2.74, 2.84], "Si": [2.58]}, "next_atom_beyond_those_A": 3.36, "Voronoi_volume_A3": 16.4, "from_the_nearest_Cu_site_A": 0.14, "Bader_charge_e": -0.08}, "emptiest_Cu_site_before_it_was_emptied": {"height_A": -1.16, "neighbours_A": {"Si": [2.39], "Cu": [2.47, 2.49, 2.52, 2.52, 2.53, 2.54, 2.54, 2.55, 2.57]}, "next_atom_beyond_those_A": 3.22, "Voronoi_volume_A3": 12.3}, "nearest_atom_to_that_site_now_A": 2.2, "Bi_to_that_A": 2.43, "over_the_lowest_form_eV": {"r²SCAN": 0.08}}, {"form": "D", "Bi": {"height_A": -2.63, "neighbours_A": {"Cu": [2.61, 2.61, 2.63, 2.67, 2.68, 2.72, 2.75, 2.77, 3.01, 3.05, 3.05, 3.15, 3.18]}, "next_atom_beyond_those_A": 3.44, "Voronoi_volume_A3": 16.0, "from_the_nearest_Cu_site_A": 0.54, "Bader_charge_e": 0.25}, "emptiest_Cu_site_before_it_was_emptied": {"height_A": -1.0, "neighbours_A": {"Cu": [2.47, 2.52, 2.52, 2.54, 2.56, 2.58, 2.6, 2.62, 2.62], "Si": [2.57, 2.69, 3.07], "C": [2.81]}, "next_atom_beyond_those_A": 3.63, "Voronoi_volume_A3": 12.4}, "nearest_atom_to_that_site_now_A": 2.18, "Bi_to_that_A": 2.19, "over_the_lowest_form_eV": {"r²SCAN": 0.33}}, {"form": "E", "Bi": {"height_A": -3.11, "neighbours_A": {"Cu": [2.57, 2.61, 2.64, 2.71, 2.71, 2.72, 2.72, 2.75, 2.81, 2.84, 2.86]}, "next_atom_beyond_those_A": 3.41, "Voronoi_volume_A3": 15.6, "from_the_nearest_Cu_site_A": 0.28, "Bader_charge_e": 0.2}, "emptiest_Cu_site_before_it_was_emptied": {"height_A": -3.18, "neighbours_A": {"Cu": [2.49, 2.51, 2.52, 2.52, 2.52, 2.53, 2.53, 2.54, 2.54, 2.55, 2.57, 2.62]}, "next_atom_beyond_those_A": 3.51, "Voronoi_volume_A3": 11.5}, "nearest_atom_to_that_site_now_A": 2.24, "Bi_to_that_A": 2.24, "over_the_lowest_form_eV": {"r²SCAN": 0.4}}, {"form": "F", "Bi": {"height_A": -3.14, "neighbours_A": {"Cu": [2.57, 2.58, 2.6, 2.73, 2.74, 2.74, 2.74, 2.76, 2.79, 2.81, 2.84]}, "next_atom_beyond_those_A": 3.27, "Voronoi_volume_A3": 15.5, "from_the_nearest_Cu_site_A": 0.35, "Bader_charge_e": 0.19}, "emptiest_Cu_site_before_it_was_emptied": {"height_A": -3.16, "neighbours_A": {"Cu": [2.51, 2.52, 2.52, 2.52, 2.52, 2.52, 2.53, 2.55, 2.55, 2.56, 2.6, 2.62]}, "next_atom_beyond_those_A": 3.48, "Voronoi_volume_A3": 11.6}, "nearest_atom_to_that_site_now_A": 2.19, "Bi_to_that_A": 2.19, "over_the_lowest_form_eV": {"r²SCAN": 0.42}}, {"form": "G", "Bi": {"height_A": -3.08, "neighbours_A": {"Cu": [2.63, 2.63, 2.64, 2.64, 2.64, 2.65, 2.67, 2.72, 2.73, 2.74, 2.74, 2.79]}, "next_atom_beyond_those_A": 3.49, "Voronoi_volume_A3": 13.7, "from_the_nearest_Cu_site_A": 0.11, "Bader_charge_e": 0.12}, "emptiest_Cu_site_before_it_was_emptied": {"height_A": -1.07, "neighbours_A": {"Cu": [2.47, 2.51, 2.51, 2.54, 2.55, 2.56, 2.57, 2.57, 2.58], "Si": [2.6, 2.74]}, "next_atom_beyond_those_A": 3.11, "Voronoi_volume_A3": 12.4}, "nearest_atom_to_that_site_now_A": 2.35, "Bi_to_that_A": 3.62, "over_the_lowest_form_eV": {"r²SCAN": 0.89}}], "lowest_form_over_the_lowest_state_of_Bi_here_eV": {"r²SCAN": 0.52, "PBEsol": 0.61, "RPBE": 0.48}, "main_hops": [{"hop": 1, "between_forms": ["E", "F"], "atoms_that_move_A": [["Bi", 1.92]], "Bi_at_the_top": {"height_A": -3.09, "neighbours_A": {"Cu": [2.47, 2.5, 2.55, 2.63, 2.86, 2.92, 2.93, 2.93]}, "next_atom_beyond_those_A": 3.16, "Voronoi_volume_A3": 16.7, "Bader_charge_e": 0.3}, "top_over_its_two_ends_eV": {"r²SCAN": [0.33, 0.31]}, "top_over_the_lowest_form_eV": {"r²SCAN": 0.74}}, {"hop": 2, "between_forms": ["one that isn't listed", "one that isn't listed"], "atoms_that_move_A": [["Cu", 2.2]], "Cu_at_the_top": {"height_A": -3.14, "neighbours_A": {"Cu": [2.32, 2.35, 2.37, 2.46, 2.61, 2.73, 2.8]}, "next_atom_beyond_those_A": 2.93, "Voronoi_volume_A3": 14.5, "Bader_charge_e": 0.05}, "top_over_the_lowest_form_eV": {"r²SCAN": 1.17}}, {"hop": 3, "between_forms": ["one that isn't listed", "one that isn't listed"], "atoms_that_move_A": [["Cu", 2.32]], "Cu_at_the_top": {"height_A": -3.13, "neighbours_A": {"Cu": [2.32, 2.34, 2.39, 2.47, 2.62, 2.63, 2.8, 2.85], "Bi": [2.92]}, "next_atom_beyond_those_A": 3.22, "Voronoi_volume_A3": 14.5, "Bader_charge_e": 0.05}, "top_over_the_lowest_form_eV": {"r²SCAN": 1.21}}, {"hop": 4, "between_forms": ["one that isn't listed", "one that isn't listed"], "atoms_that_move_A": [["Cu", 2.43]], "Cu_at_the_top": {"height_A": -1.11, "neighbours_A": {"Cu": [2.31, 2.42, 2.44, 2.61, 2.92], "Si": [2.36], "Bi": [2.84]}, "next_atom_beyond_those_A": 2.95, "Voronoi_volume_A3": 15.4, "Bader_charge_e": -0.05}, "top_over_the_lowest_form_eV": {"r²SCAN": 1.21}}, {"hop": 5, "between_forms": ["G", "D"], "atoms_that_move_A": [["Cu", 2.49]], "Cu_at_the_top": {"height_A": -0.77, "neighbours_A": {"Cu": [2.32, 2.39, 2.62], "Si": [2.45, 2.48], "C": [2.61], "Bi": [2.77]}, "next_atom_beyond_those_A": 3.0, "Voronoi_volume_A3": 15.8, "Bader_charge_e": 0.07}, "top_over_its_two_ends_eV": {"r²SCAN": [0.35, 0.9]}, "top_over_the_lowest_form_eV": {"r²SCAN": 1.23}}], "lowest_route_along_[-101]": {"hops_in_a_repeat": 51, "repeat_A": {"[-101]": 6.32, "[1-21]": 6.57}, "highest_hop": 5, "migration_barrier_eV": {"r²SCAN": 1.23, "PBEsol": 1.16, "RPBE": 0.98}}, "lowest_route_along_[1-21]": {"hops_in_a_repeat": 51, "repeat_A": {"[-101]": 6.32, "[1-21]": 6.57}, "highest_hop": 5, "migration_barrier_eV": {"r²SCAN": 1.23, "PBEsol": 1.16, "RPBE": 0.98}}}, {"defect": "Bi as an interstitial, or on a site beside an interstitial Cu atom", "not_calculated": "The learned potential put this defect's forms, and any routes that it found, over 1 eV above another's."}], "result": {"in the perfect crystal": {"carried_in_r²SCAN_by": "Bi in place of Cu, with one Cu vacancy", "activation_energy_eV": {"r²SCAN": 1.46, "PBEsol": 1.56, "RPBE": 1.26}}, "along [-101]": {"carried_in_r²SCAN_by": "Bi in place of Cu, with one Cu vacancy", "activation_energy_eV": {"r²SCAN": 1.75, "PBEsol": 1.77, "RPBE": 1.46}}, "along [1-21]": {"carried_in_r²SCAN_by": "Bi in place of Cu, with one Cu vacancy", "activation_energy_eV": {"r²SCAN": 1.75, "PBEsol": 1.77, "RPBE": 1.46}}, "easiest_top_over_the_lowest_state_in_the_perfect_crystal_eV": {"r²SCAN": 1.1, "PBEsol": 1.24, "RPBE": 0.84}, "easiest_direction_less_the_perfect_crystal_eV": {"r²SCAN": 0.29, "PBEsol": 0.21, "RPBE": 0.2}, "with_the_segregation_energy_counted": {"about": "That difference plus the segregation energy is the change in the activation energy of the flux of Bi, while it's dilute and in equilibrium with the perfect crystal. A strongly bound one soon fills its sites, and then gains less.", "easiest_direction_less_the_perfect_crystal_eV": {"r²SCAN": -0.36, "PBEsol": -0.32, "RPBE": -0.42}, "agreement": "The methods agree on the sign. In r²SCAN, PBEsol and RPBE that flux has a lower activation energy along the interface. They span 0.10 eV, or 24% of the largest."}, "log10_rates": {"about": "The common logarithm of (kT/h) exp(−E/kT), per second, with that activation energy as E. The prefactor is assumed, and entropies and correlation are left out, so it may be off by a few powers of ten.", "at_100_C": {"easiest direction": {"r²SCAN": -10.7, "PBEsol": -11.0, "RPBE": -6.8, "spread": 4.2}, "perfect crystal": {"r²SCAN": -6.8, "PBEsol": -8.2, "RPBE": -4.1, "spread": 4.1}}, "at_400_C": {"easiest direction": {"r²SCAN": 0.0, "PBEsol": -0.1, "RPBE": 2.2, "spread": 2.3}, "perfect crystal": {"r²SCAN": 2.2, "PBEsol": 1.5, "RPBE": 3.7, "spread": 2.2}}}}, "structures": {"of": "Bi in place of Cu, with one Cu vacancy, at the interface, relaxed in r²SCAN", "cell_A": [[8.8487, 2.1895, 0.0], [-6.3205, 6.5684, 0.0], [0.0, 0.0, 24.6907]], "interface_at_z_A": 12.35, "symbols": "Si Si Si Si Si Si Si Si Si C C C C C C C C C Cu Cu Cu Cu Cu Cu Cu Cu Cu Cu Cu Cu Cu Si Si Si Si Si Si Si Si Si C C C C C C C C C Si Si Si Si Si Si Si Si Si C C C C C C C C C Si Si Si Si Si Si Si Si Si C C C C C C C C C Cu Cu Cu Cu Cu Cu Cu Cu Cu Cu Cu Cu Cu Cu Cu Cu Cu Cu Cu Cu Cu Cu Cu Cu Cu Cu Cu Cu Cu Cu Cu Cu Cu Cu Cu Cu Cu Cu Cu Cu Cu Cu Cu Cu Cu Cu Cu Cu Cu Cu Cu Cu Cu Cu Cu Cu Cu Cu Cu Cu Cu Cu Cu Cu Cu Cu Cu Cu Cu Cu Cu Cu Cu Cu Cu Cu Bi", "lowest_form_A": [[-2.1, 2.19, 21.06], [-6.31, 6.56, 21.04], [0.85, 2.91, 21.06], [-4.21, 4.38, 21.06], [-3.35, 7.3, 21.06], [3.8, 3.65, 21.06], [-1.25, 5.11, 21.08], [5.92, 1.46, 21.06], [1.69, 5.83, 21.06], [-0.83, 3.4, 21.69], [1.28, 1.2, 21.67], [2.11, 4.13, 21.62], [-2.94, 5.59, 21.69], [4.23, 1.94, 21.62], [5.06, 4.87, 21.62], [0.01, 6.33, 21.69], [7.19, 2.69, 21.67], [2.94, 7.06, 21.67], [5.03, 4.46, 23.58], [3.69, 6.58, 23.55], [-6.31, 6.56, 23.5], [-1.25, 2.24, 23.5], [-2.57, 4.43, 23.49], [-3.74, 6.54, 23.5], [1.32, 2.08, 23.55], [-0.01, 4.31, 23.49], [-1.18, 6.58, 23.49], [3.9, 2.17, 23.58], [2.48, 4.3, 23.58], [1.23, 6.54, 23.5], [6.4, 2.28, 23.55], [2.94, 0.75, 13.45], [-1.27, 5.11, 13.44], [-0.44, 8.02, 13.48], [0.83, 2.94, 13.43], [1.7, 5.85, 13.72], [-6.31, 6.59, 13.46], [3.82, 3.63, 13.44], [-4.19, 4.38, 13.44], [6.75, 4.37, 13.45], [4.21, 1.94, 14.14], [-0.01, 6.32, 14.16], [7.16, 2.67, 14.11], [2.13, 4.12, 14.1], [2.98, 7.08, 14.14], [1.26, 1.24, 14.12], [5.07, 4.86, 14.11], [-2.95, 5.61, 14.11], [-0.85, 3.41, 14.12], [-2.95, 5.6, 16.01], [-0.84, 3.4, 16.01], [-0.01, 6.32, 16.05], [1.26, 1.23, 16.01], [2.12, 4.12, 16.02], [2.97, 7.07, 16.03], [4.22, 1.94, 16.03], [5.06, 4.86, 16.01], [7.16, 2.67, 16.01], [-1.69, 6.81, 16.66], [0.43, 4.62, 16.64], [1.27, 7.54, 16.64], [2.53, 2.43, 16.65], [3.38, 5.35, 16.64], [-4.62, 6.1, 16.64], [5.48, 3.16, 16.64], [-2.53, 3.9, 16.64], [-0.42, 1.7, 16.63], [-2.52, 3.89, 18.54], [-0.42, 1.7, 18.52], [0.43, 4.62, 18.54], [-4.63, 6.08, 18.53], [2.54, 2.43, 18.54], [3.38, 5.35, 18.54], [-1.68, 6.81, 18.55], [5.48, 3.16, 18.53], [1.27, 7.54, 18.53], [-1.26, 5.11, 19.17], [0.85, 2.91, 19.16], [1.69, 5.84, 19.15], [-3.36, 7.29, 19.16], [3.8, 3.65, 19.15], [-4.21, 4.38, 19.16], [-0.41, 8.03, 19.16], [-2.1, 2.19, 19.15], [-6.31, 6.57, 19.15], [6.32, 3.66, 0.9], [5.06, 5.86, 0.9], [-5.04, 5.85, 0.89], [-0.0, 1.45, 0.89], [-1.27, 3.64, 0.87], [-2.5, 5.85, 0.86], [2.56, 1.45, 0.9], [1.26, 3.61, 0.89], [0.02, 5.81, 0.87], [5.11, 1.45, 0.89], [3.81, 3.64, 0.91], [2.54, 5.81, 0.9], [1.29, 8.01, 0.89], [7.61, 2.91, 2.95], [-2.51, 2.92, 2.96], [-3.76, 5.11, 2.94], [1.29, 0.72, 2.94], [0.01, 2.9, 2.94], [-1.24, 5.1, 2.93], [-2.5, 7.3, 2.94], [2.55, 2.9, 2.95], [1.28, 5.08, 2.93], [0.04, 7.28, 2.93], [5.08, 2.91, 2.96], [3.82, 5.1, 2.96], [2.56, 7.28, 2.94], [-2.5, 4.37, 5.01], [-3.75, 6.56, 4.99], [1.29, 2.16, 4.99], [0.02, 4.35, 4.99], [-1.23, 6.57, 4.98], [3.83, 2.18, 5.01], [2.56, 4.35, 4.99], [1.3, 6.54, 4.97], [6.36, 2.18, 5.0], [5.08, 4.37, 5.02], [3.83, 6.55, 4.99], [-6.29, 6.55, 4.98], [-1.24, 2.17, 5.01], [-1.24, 3.63, 7.08], [-2.46, 5.84, 7.05], [2.58, 1.44, 7.05], [1.29, 3.57, 7.01], [0.03, 5.81, 7.0], [5.1, 1.46, 7.06], [3.82, 3.64, 7.1], [2.57, 5.8, 7.01], [1.31, 8.0, 7.02], [6.34, 3.64, 7.08], [5.09, 5.83, 7.08], [-4.99, 5.83, 7.01], [0.02, 1.42, 7.04], [0.0, 2.84, 9.12], [-1.22, 5.08, 9.13], [-2.44, 7.32, 9.14], [2.58, 2.89, 9.16], [1.28, 4.96, 8.94], [0.04, 7.27, 9.05], [5.09, 2.92, 9.18], [3.82, 5.08, 9.17], [2.66, 7.3, 8.99], [7.6, 2.87, 9.09], [-2.52, 2.91, 9.17], [-3.69, 5.15, 9.08], [1.32, 0.73, 9.08], [1.28, 2.21, 11.2], [-0.08, 4.17, 11.24], [-1.25, 6.51, 11.27], [3.81, 2.25, 11.36], [6.32, 2.06, 11.2], [5.07, 4.34, 11.35], [4.1, 6.65, 11.13], [-6.24, 6.57, 11.11], [-1.31, 2.06, 11.19], [-2.44, 4.36, 11.27], [-3.71, 6.69, 11.17], [1.54, 6.23, 11.14]], "top_of_the_easiest_route_A": [[-2.1, 2.19, 21.06], [-6.31, 6.56, 21.04], [0.85, 2.91, 21.06], [-4.21, 4.38, 21.06], [-3.35, 7.3, 21.06], [3.8, 3.65, 21.06], [-1.25, 5.11, 21.08], [5.92, 1.46, 21.06], [1.69, 5.83, 21.06], [-0.83, 3.4, 21.69], [1.28, 1.2, 21.67], [2.11, 4.13, 21.62], [-2.94, 5.59, 21.69], [4.23, 1.94, 21.62], [5.06, 4.87, 21.62], [0.01, 6.33, 21.69], [7.19, 2.69, 21.67], [2.94, 7.06, 21.67], [5.03, 4.46, 23.58], [3.69, 6.58, 23.55], [-6.31, 6.56, 23.5], [-1.25, 2.24, 23.5], [-2.57, 4.43, 23.49], [-3.74, 6.54, 23.5], [1.32, 2.08, 23.55], [-0.01, 4.31, 23.49], [-1.18, 6.58, 23.49], [3.9, 2.17, 23.58], [2.48, 4.3, 23.58], [1.23, 6.54, 23.5], [6.4, 2.28, 23.55], [2.91, 0.73, 13.51], [-1.31, 5.12, 13.42], [-0.43, 8.01, 13.47], [0.83, 2.93, 13.5], [1.67, 5.85, 13.45], [-6.33, 6.58, 13.46], [3.82, 3.65, 13.48], [-4.21, 4.38, 13.45], [6.75, 4.39, 13.44], [4.2, 1.94, 14.15], [-0.02, 6.32, 14.11], [7.15, 2.68, 14.11], [2.13, 4.15, 14.12], [2.94, 7.06, 14.1], [1.24, 1.22, 14.16], [5.07, 4.88, 14.13], [-2.97, 5.6, 14.14], [-0.85, 3.43, 14.1], [-2.96, 5.6, 16.02], [-0.85, 3.42, 16.0], [-0.01, 6.32, 16.01], [1.25, 1.22, 16.03], [2.11, 4.14, 16.02], [2.95, 7.06, 16.0], [4.21, 1.94, 16.04], [5.06, 4.87, 16.02], [7.15, 2.68, 16.0], [-1.69, 6.81, 16.65], [0.42, 4.62, 16.64], [1.26, 7.54, 16.63], [2.52, 2.44, 16.65], [3.37, 5.36, 16.64], [-4.64, 6.08, 16.64], [5.48, 3.16, 16.64], [-2.53, 3.9, 16.65], [-0.43, 1.71, 16.64], [-2.53, 3.9, 18.54], [-0.42, 1.7, 18.53], [0.42, 4.62, 18.54], [-4.64, 6.08, 18.53], [2.53, 2.43, 18.54], [3.37, 5.35, 18.54], [-1.68, 6.81, 18.54], [5.48, 3.16, 18.54], [1.26, 7.54, 18.52], [-1.26, 5.11, 19.17], [0.84, 2.91, 19.16], [1.68, 5.84, 19.15], [-3.37, 7.29, 19.16], [3.79, 3.65, 19.15], [-4.22, 4.38, 19.16], [-0.41, 8.03, 19.16], [-2.1, 2.19, 19.16], [-6.32, 6.57, 19.14], [6.34, 3.65, 0.9], [5.07, 5.86, 0.89], [-5.03, 5.84, 0.89], [0.01, 1.44, 0.89], [-1.26, 3.64, 0.87], [-2.49, 5.84, 0.87], [2.57, 1.45, 0.9], [1.27, 3.61, 0.89], [0.04, 5.8, 0.87], [5.12, 1.44, 0.89], [3.82, 3.64, 0.91], [2.55, 5.81, 0.9], [1.31, 8.0, 0.89], [7.63, 2.9, 2.95], [-2.48, 2.9, 2.94], [-3.74, 5.1, 2.94], [1.31, 0.71, 2.95], [0.04, 2.9, 2.95], [-1.22, 5.09, 2.93], [-2.47, 7.28, 2.94], [2.57, 2.89, 2.95], [1.31, 5.08, 2.95], [0.05, 7.27, 2.94], [5.11, 2.89, 2.95], [3.84, 5.09, 2.95], [2.58, 7.28, 2.95], [-2.45, 4.35, 5.0], [-3.72, 6.53, 4.99], [1.32, 2.15, 5.0], [0.06, 4.35, 5.0], [-1.2, 6.54, 5.0], [3.86, 2.15, 4.99], [2.59, 4.34, 4.99], [1.32, 6.53, 5.0], [6.39, 2.16, 5.0], [5.13, 4.35, 4.98], [3.86, 6.53, 4.99], [-6.25, 6.54, 5.01], [-1.19, 2.16, 5.01], [-1.18, 3.6, 7.1], [-2.44, 5.8, 7.07], [2.62, 1.39, 7.03], [1.32, 3.61, 7.04], [0.07, 5.8, 7.07], [5.15, 1.42, 7.06], [3.91, 3.63, 7.0], [2.61, 5.79, 7.04], [1.35, 7.99, 7.04], [6.42, 3.62, 7.05], [5.16, 5.81, 7.04], [-4.96, 5.78, 7.04], [0.09, 1.41, 7.07], [-0.0, 2.84, 9.21], [-1.16, 5.01, 9.18], [-2.33, 7.15, 9.17], [1.29, 5.13, 9.12], [0.11, 7.24, 9.12], [5.27, 2.88, 9.13], [3.95, 5.16, 9.09], [2.63, 7.23, 9.08], [7.69, 2.85, 9.1], [-2.46, 2.87, 9.16], [-3.66, 5.06, 9.13], [1.34, 0.59, 9.12], [1.2, 1.88, 11.44], [-1.09, 6.32, 11.28], [3.98, 1.99, 11.66], [1.58, 4.24, 11.57], [1.4, 6.52, 11.16], [6.37, 2.02, 11.2], [5.07, 4.26, 11.35], [3.92, 6.49, 11.18], [-6.28, 6.43, 11.12], [-1.28, 2.04, 11.21], [-2.42, 4.26, 11.28], [-3.65, 6.47, 11.24], [2.67, 2.89, 9.41]]}, "run_times": ["search for forms and paths on the learned potential PET-MAD, 17 runs (107 to 163 atoms): 2 to 3,515 s each on 8 vCPUs (AMD EPYC, Intel Xeon).", "search for forms and paths on the learned potential PET-MAD, 2 runs (162 to 164 atoms): 3,541 to 6,104 s each on 16 vCPUs (Intel Xeon).", "force constants on the learned potential PET-MAD, from which DFT's optimiser starts, 20 runs (162 to 163 atoms): 43 to 151 s each on 8 vCPUs (AMD EPYC, Intel Xeon).", "r²SCAN relaxations of forms, paths and saddles in the DFT code, 24 runs (162 to 163 atoms): 13 to 151 s each on one H100.", "r²SCAN single point, with a search for lower electronic states, in the DFT code, 13 runs (162 to 163 atoms): 42 to 49 s each on one H100.", "PBEsol stresses of the perfect crystal, for its lattice, in the DFT code (1 atoms): 4 s on 16 vCPUs (AMD EPYC).", "PBEsol single point, with a search for lower electronic states, in the DFT code, 5 runs (162 to 163 atoms): 24 to 27 s each on one H100.", "RPBE stresses of the perfect crystal, for its lattice, in the DFT code (1 atoms): 5 s on 16 vCPUs (AMD EPYC).", "RPBE single point, with a search for lower electronic states, in the DFT code, 5 runs (162 to 163 atoms): 25 to 28 s each on one H100.", "r²SCAN single point, with a search for lower electronic states, in the DFT code (163 atoms): 45 s on one H200.", "PBEsol single point, with a search for lower electronic states, in the DFT code (163 atoms): 28 s on one H200.", "RPBE single point, with a search for lower electronic states, in the DFT code (163 atoms): 33 s on one H200.", "r²SCAN relaxations of forms, paths and saddles in the DFT code, 5 runs (107 to 108 atoms): 104 to 259 s each on 8 vCPUs (AMD EPYC).", "r²SCAN single point, with a search for lower electronic states, in the DFT code, 6 runs (107 to 108 atoms): 341 to 371 s each on 16 vCPUs (AMD EPYC).", "PBEsol single point, with a search for lower electronic states, in the DFT code, 4 runs (107 to 108 atoms): 364 to 693 s each on 8 vCPUs (AMD EPYC, AMD EPYC 9755, Intel Xeon).", "RPBE single point, with a search for lower electronic states, in the DFT code, 4 runs (107 to 108 atoms): 389 to 686 s each on 8 vCPUs (AMD EPYC, AMD EPYC 9755, Intel Xeon)."]}